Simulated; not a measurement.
{"property": "ideal tensile strength", "host": "Ti5Si3", "host_structure": "Mn5Si3-type", "load": "tension along [1 0 -1 0]", "series": ["Ideal strengths of Mn5Si3-type Ti5Si3", "The ideal strength of Mn5Si3-type crystals in tension along [1 0 -1 0]"], "definition": "The crystal is stretched along [1 0 -1 0], which is z, with its atoms and the other five stresses relaxed. The x axis is along [-1 2 -1 0]. The ideal strength is the first peak of the true stress against the engineering strain, along a path that keeps the cell's periodicity and the symmetry that the load leaves. It is an upper bound for a crystal with no defects, and real ones usually fail far below it.", "method": "r²SCAN, PBEsol and RPBE each relaxed the crystal and followed its own path, in VASP 6.6.1 (a patched build), in a cell of 16 atoms with 576 k-points and Methfessel–Paxton smearing of 0.2 eV. All values are from plane waves to 600 eV and the PAW datasets Ti_sv_GW and Si. Stresses were corrected for the basis's Pulay stress. An optimiser of ours relaxed whatever the load's symmetry leaves free, until what was left should change the stress by about 1% or 0.02 GPa, though a point, even the peak, can be some 6% high where the crystal is about to give way. The highest point was then nudged, within that symmetry, and relaxed again more tightly. A fall of under 2% or 0.12 GPa isn't counted as a peak. The peak is the highest calculated point, so its strain can be off by half a step, and its stress can be about 2% low. The runs had no spin, and at the highest stress a start from parallel moments found no lower state. r²SCAN's path was tested near its highest stress, and further back if it was unstable there. The test took the phonons by finite displacements (Phonopy), at Γ alone, and long waves in every direction from the elastic constants under that stress. It misses instabilities at other wavevectors, and any that has healed by that strain. Wavevectors are in the conventional cell's reciprocal vectors. A long wave's stiffness isn't given where a phonon at Γ is imaginary. There is no spin–orbit coupling, zero-point motion or temperature.", "known_errors": "On the cases calculated so far, the main method missed its check against published measurements, most of them taken from abstracts or at second hand: the limit in tension should be at least the strength of the best whiskers, nanowires and sheets, and was 2.4 times that at the median of 31 axes. But it was over 10% below in 5, mostly fcc metals along [1 1 0], whose measurements are themselves doubtful. Over all, the order was right in 84% of the pairs whose measurements differ by over 30%. In a sample of cases, a finer k-mesh with less smearing moved most peaks by under 1%, but several metals' by up to 7%. Where a curve pauses, the mesh can also decide whether that pause counts as the first peak, and so change the value severalfold. Single points in a second code, our DFT code, on the same structures gave most peak stresses within 2%, and all over 1 GPa within 6%. A metal's first slope is less certain than its peak. ", "peak_stress_GPa": {"r2SCAN": 31.0, "PBEsol": 29.9, "RPBE": 27.5}, "agreement": "The methods span 3.5 GPa, or 12% of their mean size.", "strain_at_the_peak_percent": {"r2SCAN": 25.0, "PBEsol": 25.0, "RPBE": 25.0}, "how_the_path_ends": {"r2SCAN, PBEsol and RPBE": "The stress passes through a smooth peak."}, "earlier_instability": "In r²SCAN the path becomes unstable at about 18.4% strain and 28.4 GPa, which is 92% of its highest stress, by a soft phonon at Γ. Beyond that the crystal would leave this path. It may fail there, or turn into a less symmetric form that carries more, which wasn't followed.", "peak_stress_over_modulus_under_this_load_r2SCAN": 0.124, "unstrained_crystal": {"space_group": "P6_3/mcm (193)", "conventional_cell_to_which_the_indices_refer": {"r2SCAN": {"a_ang": 7.446, "c_ang": 5.111, "gamma": 120.0}, "PBEsol": {"a_ang": 7.407, "c_ang": 5.069, "gamma": 120.0}, "RPBE": {"a_ang": 7.516, "c_ang": 5.17, "gamma": 120.0}}, "modulus_under_this_load_from_the_elastic_constants_r2SCAN_GPa": 251, "the_same_from_a_parabola_through_the_path's_first_three_points_r2SCAN_GPa": 251, "structure_r2SCAN": {"cell_ang": [[-3.723, 0.0, 6.448], [7.446, 0.0, 0.0], [0.0, 5.111, 0.0]], "atoms_ang": ["Ti 3.723 0.000 2.149", "Ti 0.000 2.555 4.299", "Ti 0.000 0.000 4.299", "Ti 3.723 2.555 2.149", "Ti -0.934 1.278 1.617", "Ti 1.867 1.278 0.000", "Ti 2.789 1.278 4.831", "Ti -2.789 3.833 4.831", "Ti 5.579 3.833 0.000", "Ti 0.934 3.833 1.617", "Si -2.264 1.278 3.921", "Si 4.528 1.278 0.000", "Si 1.459 1.278 2.527", "Si -1.459 3.833 2.527", "Si 2.918 3.833 0.000", "Si 2.264 3.833 3.921"]}}, "path_r2SCAN": {"columns": ["strain_percent", "stress_GPa", "energy_meV_per_atom", "volume_change_percent", "strain_along_x_percent", "strain_along_y_percent", "the_Ti–Si_bond_that_stretches_most_ang"], "rows": ["0.0 | -0.01 | 0.0 | 0.0 | 0.0 | 0.0 | 2.56", "1.0 | 2.45 | 1.2 | 0.5 | -0.4 | -0.1 | 2.58", "2.5 | 5.98 | 7.2 | 1.3 | -0.9 | -0.3 | 2.612", "5.0 | 11.4 | 27.9 | 2.8 | -1.6 | -0.5 | 2.67", "7.5 | 16.1 | 60.2 | 4.2 | -2.3 | -0.8 | 2.732", "10.0 | 20.1 | 102.2 | 5.7 | -2.9 | -1.0 | 2.8", "12.5 | 23.3 | 152.2 | 7.1 | -3.5 | -1.3 | 2.873", "15.0 | 25.9 | 208.3 | 8.5 | -4.0 | -1.7 | 2.952", "17.5 | 27.8 | 269.0 | 9.8 | -4.7 | -2.0 | 3.035", "20.0 | 29.4 | 333.1 | 11.1 | -5.1 | -2.4 | 3.122", "22.5 | 30.5 | 399.2 | 12.3 | -5.8 | -2.8 | 3.209", "25.0 | 31.0 | 466.4 | 13.2 | -6.5 | -3.2 | 3.3", "27.5 | 31.0 | 533.2 | 14.0 | -7.3 | -3.6 | 3.397", "30.0 | 20.1 | 562.7 | 14.6 | -7.0 | -5.1 | 3.663"]}, "tests_of_stability_r2SCAN": {"columns": ["strain_percent", "lowest_phonon", "stiffness_of_the_softest_long_wave_GPa"], "rows": ["15.0 | 2.63 THz at Γ | 52.3", "17.5 | 1.21 THz at Γ | 42.4", "20.0 | 1.66i THz at Γ | –", "22.5 | 2.52i THz at Γ | –"]}, "path_PBEsol_strain_percent_and_stress_GPa": "0.0 0.01; 1.0 2.41; 2.5 5.87; 5.0 11.1; 7.5 15.9; 10.0 19.8; 12.5 23.0; 15.0 25.5; 17.5 27.4; 20.0 28.8; 22.5 29.8; 25.0 29.9; 26.2 29.7; 27.5 28.0", "path_RPBE_strain_percent_and_stress_GPa": "0.0 -0.01; 1.0 2.19; 2.5 5.34; 5.0 10.1; 7.5 14.3; 10.0 17.9; 12.5 20.8; 15.0 23.1; 17.5 24.8; 20.0 26.2; 22.5 27.1; 25.0 27.5; 27.5 27.2; 30.0 18.1", "at_the_highest_stress_r2SCAN": {"space_group": "Cmcm (63)", "stresses_xx_yy_zz_yz_xz_xy_GPa_tension_positive": [0.01, 0.03, 31.0, 0.0, 0.0, 0.0], "bonds_in_the_cell_with_their_lengths_unstrained_and_here_ang": ["4 Ti–Si: 2.56 to 3.30", "8 Ti–Ti: 3.11 to 3.85", "8 Ti–Si: 2.63 to 2.92", "4 Ti–Si: 2.66 to 2.95", "8 Ti–Ti: 3.11 to 3.44", "8 Ti–Si: 2.63 to 2.86", "4 Ti–Si: 2.56 to 2.75", "6 more sets", "4 Ti–Ti: 2.56 to 2.47", "2 Si–Si: 3.02 to 2.89", "8 Ti–Ti: 3.11 to 2.85"], "structure": {"cell_ang": [[-3.482, 0.0, 8.06], [6.964, 0.0, 0.0], [0.0, 4.949, 0.0]], "atoms_ang": ["Ti 3.482 0.000 2.464", "Ti 0.000 2.474 5.596", "Ti 0.000 0.000 5.596", "Ti 3.482 2.474 2.464", "Ti -0.939 1.237 2.078", "Ti 1.419 1.237 0.000", "Ti 2.543 1.237 5.983", "Ti -2.543 3.711 5.983", "Ti 5.544 3.711 0.000", "Ti 0.939 3.711 2.078", "Si -2.170 1.237 4.762", "Si 4.226 1.237 0.000", "Si 1.312 1.237 3.299", "Si -1.312 3.711 3.299", "Si 2.737 3.711 0.000", "Si 2.170 3.711 4.762"]}}, "run_times": ["r²SCAN relaxation of the crystal, in VASP (16 atoms): 1,949 s on 32 vCPUs (Intel Xeon).", "r²SCAN relaxations along the path, in VASP, 6 runs (16 atoms): 1,538 to 7,090 s each on 32 vCPUs (AMD EPYC, Intel Xeon).", "r²SCAN single point at the peak, and a trial of moments, in VASP (16 atoms): 2,702 s on 32 vCPUs (AMD EPYC).", "r²SCAN phonons and stiffness of the unstrained crystal, in VASP (32 atoms): 13,837 s on 32 vCPUs (Intel Xeon).", "r²SCAN phonons and stiffness of the strained crystal, in VASP, 4 runs (16 atoms): 9,869 to 13,077 s each on 32 vCPUs (AMD EPYC, Intel Xeon).", "PBEsol relaxation of the crystal, in VASP (16 atoms): 410 s on 32 vCPUs (AMD EPYC).", "PBEsol relaxations along the path, in VASP, 4 runs (16 atoms): 874 to 1,391 s each on 32 vCPUs (AMD EPYC).", "RPBE relaxation of the crystal, in VASP (16 atoms): 354 s on 32 vCPUs (AMD EPYC).", "RPBE relaxations along the path, in VASP, 5 runs (16 atoms): 815 to 4,123 s each on 32 vCPUs (AMD EPYC, Intel Xeon)."]}